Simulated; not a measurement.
{"material": "Pbcn Mo₂C(010) on P6₃mc ZnO(10-10)", "family": "metals on semiconductors and insulators", "design": {"substrate": "ZnO", "film": "Mo2C", "fit": 1}, "method": "One abrupt interface between two stoichiometric slabs in vacuum, at 0 K, with the film strained to the substrate. Indices are on the axes of each space group's standard setting. Each crystal was relaxed beforehand in r²SCAN+rVV10 in VASP. The learned potential PET-MAD ranked its faces and endings, and with D3 chose the arrangement, and but for magnetic metals and some other magnets set the film's thinning and inner displacements and each slab's far face, which DFT holds as they are. r²SCAN+rVV10 in our DFT code (PAW, 480 eV, dipole correction) relaxed up to 6 Å on each side of the interface, and the same atoms of each slab alone, for up to three pairs of endings. The values are those of the pair with the highest work of separation less the cost of its two cuts, which is the potential's less what the bare slabs gain in DFT. Band edges are those of the unstrained bulk crystals in HSE06, plus any spin–orbit shift from r²SCAN in VASP, lined up by the atoms' potentials in each slab's middle, and followed to the interface along any field there.", "check_against_measurements": {"summary": "The barriers were compared with published measurements on 249 pairs, whatever face was measured and with a pair's two barriers related by its measured gap, and were 0.45 eV off for electrons and 0.53 for holes (root mean square), with the largest misses on wide gaps. Their differences between two substrates under one metal beat predicting none, though for electrons only narrowly without the gaps of over 5 eV, but those between two metals on one substrate didn't: they were 0.44 eV off against 0.38, though 70% of those measured at 0.2 eV or more had the right sign. The works were compared with those of 62 pairs, mostly from liquid drops on ceramics or glass and then raised by 28% (the median by which the solid metals' calculated surface energies exceed their liquids' measured surface tensions), and were 0.76 J/m² too high on average, most of all on nitrides, SiC and diamond, and their differences were worse than predicting none (1.04 against 0.54 J/m²). The dipole is unchecked. Where two metals' barriers were calculated to differ by 0.65 eV or more, the measured difference was typically a third of that, so a ranking of metals is the calculation's, and may not hold in real contacts. The 25 electron barriers that were calculated at 0.6 eV or less, with 1.5 eV or more for holes, were 0.5 eV too low on average. About a fifth of the library was added after this comparison: most of its magnets, ordered alloys and semimetals, every crystal of over 24 atoms, and those with Pr, Nd or a noble gas. Eleven electron barriers with those metals, seven of them Cr's, were then 0.77 eV off, or 0.43 without Cr on BN, which was 2.2 eV too low. Three more were stopped unfinished.", "properties": {"electron barrier": {"bar": "missed, with an error in a change of substrate of 0.63 eV, against a bar of 0.40 and 1.31 for predicting no change", "least_change_taken_as_resolved": "0.65 eV"}, "hole barrier": {"bar": "missed, with an error in a change of substrate of 0.80 eV, against a bar of 0.40 and 1.71 for predicting no change", "least_change_taken_as_resolved": "0.8 eV"}}, "failed": {"a barrier's change between two metals on one substrate": "an error of 0.44 eV, against a bar of 0.40 and 0.38 for predicting no change", "work of separation": "an error in a change of 1.04 J/m², against a bar of 0.45 and 0.54 for predicting no change"}}, "known_limit": "Against measurements of liquid metals on crystals with a gap, this method's works of separation did worse than predicting no change. They are those of ideal, clean faces, and can be many times the measured ones, above all on diamond, SiC and nitrides.", "warnings": ["Nothing tests how far the two crystals would react in time, or whether this interface could be grown. Other faces, endings or oxygen contents can give very different values."], "caution": "Some of these results are doubtful; see the notes after them.", "substrate": {"formula": "ZnO", "space_group": "P6_3mc", "lattice_lengths_A": [3.232, 3.232, 5.202], "face": "(10-10)", "cells_in_the_ending": 1, "outer_planes_before_relaxing": "ZnO, ZnO at 0.9 Å, ZnO at 2.8 Å", "on_the_relaxed_bare_face": "each element's outermost atom lies at a depth of 0.0 Å for O and 0.3 Å for Zn", "hse06_gap_eV": 2.52, "r2scan_rvv10_gap_without_spin_orbit_coupling_eV": 1.19, "spin_orbit_coupling_included": true, "bare_ionisation_energy_eV": 7.07, "bare_electron_affinity_eV": 4.55}, "film": {"formula": "Mo2C", "space_group": "Pbcn", "lattice_lengths_A": [4.721, 6.046, 5.207], "face": "(010)", "cells_in_the_ending": 1, "outer_planes_before_relaxing": "Mo₂C, Mo₂C at 1.5 Å", "on_the_relaxed_bare_face": "each element's outermost atom lies at a depth of 0.0 Å for C and 0.2 Å for Mo", "note": "The lattice lengths are the unstrained crystal's, and the bare levels the strained film's.", "bare_work_function_eV": 4.37}, "fit": "2 cells of Mo₂C(010) on 3 of ZnO(10-10), with [001] along [0001], in 50.4 Å² and 144 atoms; the film is strained by +2.7% and −0.1% in the plane and −1.4% along its normal", "values": {"electron_barrier_eV": -0.1, "hole_barrier_eV": 2.62, "work_of_separation_J_per_m2": 2.59, "shortest_distance_across_A": 2.0, "interface_dipole_eV": -0.08}, "standard_errors": {"work_of_separation_J_per_m2": 0.12, "electron_barrier_eV": 0.2, "hole_barrier_eV": 0.2, "interface_dipole_eV": 0.22, "shortest_distance_across_A": 0.02}, "definitions": {"electron_barrier_eV": "The substrate's conduction edge less the Fermi level.", "hole_barrier_eV": "The Fermi level less the substrate's valence edge.", "work_of_separation_J_per_m2": "The energy to part the interface into two relaxed slabs, with the film still strained.", "shortest_distance_across_A": "The shortest distance between an atom of the substrate and one of the film.", "interface_dipole_eV": "How far joining raises the film's levels against the substrate's, from where a common vacuum level puts them.", "standard_errors": "Rough allowances for tied endings, a field in a slab, charge in r²SCAN's bands or a semimetal's gap on the k-mesh. They aren't statistical, and leave out the method's own error."}, "search": ["the learned potential PET-MAD, with D3's dispersion, relaxed 32 placings of 2 pairs of endings, and has a work of separation of 2.56 J/m² for this one", "ZnO ends, before relaxing and in one cell of its face, in ZnO, ZnO at 0.9 Å, ZnO at 2.8 Å", "Mo₂C ends, before relaxing and in one cell of its face, in Mo₂C, Mo₂C at 1.5 Å"], "other_endings": ["in the same DFT with Mo₂C ending in another arrangement of the same planes, which ranks 0.21 J/m² behind: electron barrier −0.12 eV, hole barrier 2.65 eV, dipole −0.27 eV and work of separation 2.36 J/m², with a bare work function of 4.16 eV for Mo₂C and C–Zn nearest across (its joined cell's furthest atom, of O, moved 0.35 Å; less sure, for charge in r²SCAN's own bands and a negative barrier)", "another pair of endings ties with the first, in this ranking or in the potential's alone, so its values could have come first"], "bonding": "shortest distance across 2.00 Å (C–Zn, the film's atom first); contacts within 1.17 times their covalent radii and 0.7 Å of both atoms' shortest: C–Zn 5.9 per nm² at 2.00–2.31 Å, Mo–O 9.9 per nm² at 2.03–2.27 Å, Mo–Zn 4.0 per nm² at 2.70–2.88 Å", "structure": {"cell_A": [[0.0, 5.202, 0.0], [-9.696, 0.0, 0.0], [0.0, 0.0, 46.08]], "symbols": "Zn O Zn O Zn O Zn O Zn O Zn O Zn O Zn O Zn O Zn O Zn O Zn O Zn O Zn O Zn O Zn O Zn O Zn O Zn O Zn O Zn O Zn O Zn O Zn O Zn O Zn O Zn O Zn O Zn O Zn O Zn O Zn O Zn O Zn O Zn O Zn O Zn O Zn O Zn O Zn O Zn O Zn O Zn O Zn O Zn O Zn O Zn O Zn O Mo Mo C C Mo Mo Mo Mo C C Mo Mo Mo Mo C C Mo Mo Mo Mo C C Mo Mo Mo Mo C C Mo Mo Mo Mo C C Mo Mo Mo Mo C C Mo Mo Mo Mo C C Mo Mo", "substrate_atoms": 96, "positions_from_the_learned_potential_A": [[-4.86, 5.03, 7.03], [-4.85, 3.22, 6.71], [-3.23, 2.61, 7.51], [-3.24, 0.64, 7.64], [-3.23, 5.19, 9.54], [-3.23, 3.23, 9.47], [-4.85, 2.62, 10.38], [-4.85, 0.64, 10.42], [-4.85, 0.0, 12.27], [-4.85, 3.23, 12.27], [-3.23, 2.6, 13.2], [-3.23, 0.63, 13.2], [-3.23, 0.0, 15.07], [-3.23, 3.23, 15.07], [-4.85, 2.6, 16.0], [-4.85, 0.63, 16.0], [-4.85, 0.0, 17.87], [-4.85, 3.23, 17.87], [-3.23, 2.6, 18.8], [-3.23, 0.63, 18.8], [-3.23, 0.0, 20.67], [-3.23, 3.23, 20.67], [-4.85, 2.6, 21.6], [-4.85, 0.63, 21.6], [-4.86, 0.03, 23.45], [-4.84, 3.26, 23.46], [-6.45, 2.63, 24.37], [-6.49, 0.65, 24.39], [-3.25, 0.08, 26.24], [-3.24, 3.28, 26.26], [-4.89, 2.99, 27.35], [-4.86, 0.9, 27.03], [-1.62, 5.03, 7.03], [-1.62, 3.22, 6.71], [-0.0, 2.61, 7.51], [-0.01, 0.64, 7.64], [-0.0, 5.19, 9.54], [-0.0, 3.23, 9.47], [-1.62, 2.62, 10.38], [-1.62, 0.64, 10.42], [-1.62, 0.0, 12.27], [-1.62, 3.23, 12.27], [-0.0, 2.6, 13.2], [-0.0, 0.63, 13.2], [-0.0, 0.0, 15.07], [-0.0, 3.23, 15.07], [-1.62, 2.6, 16.0], [-1.62, 0.63, 16.0], [-1.62, 0.0, 17.87], [-1.62, 3.23, 17.87], [-0.0, 2.6, 18.8], [-0.0, 0.63, 18.8], [-0.0, 0.0, 20.67], [-0.0, 3.23, 20.67], [-1.62, 2.6, 21.6], [-1.62, 0.63, 21.6], [-1.62, 5.18, 23.44], [-1.6, 3.2, 23.49], [-3.25, 2.62, 24.36], [-3.21, 0.64, 24.4], [-9.65, 5.0, 26.22], [-9.59, 3.04, 26.26], [-1.62, 2.6, 27.06], [-1.58, 0.36, 27.38], [-8.09, 5.03, 7.03], [-8.08, 3.22, 6.71], [-6.47, 2.61, 7.51], [-6.47, 0.64, 7.64], [-6.47, 5.19, 9.54], [-6.47, 3.23, 9.47], [-8.08, 2.62, 10.38], [-8.08, 0.64, 10.42], [-8.08, 0.0, 12.27], [-8.08, 3.23, 12.27], [-6.46, 2.6, 13.2], [-6.46, 0.63, 13.2], [-6.46, 0.0, 15.07], [-6.46, 3.23, 15.07], [-8.08, 2.6, 16.0], [-8.08, 0.63, 16.0], [-8.08, 0.0, 17.87], [-8.08, 3.23, 17.87], [-6.46, 2.6, 18.8], [-6.46, 0.63, 18.8], [-6.46, 0.0, 20.67], [-6.46, 3.23, 20.67], [-8.08, 2.6, 21.6], [-8.08, 0.63, 21.6], [-8.08, 5.19, 23.43], [-8.08, 3.22, 23.46], [-9.67, 2.52, 24.35], [-0.01, 0.54, 24.45], [-6.51, 0.06, 26.23], [-6.49, 3.3, 26.19], [-7.98, 2.5, 27.35], [-8.19, 0.47, 27.41], [-0.46, 3.61, 39.18], [-2.41, 1.86, 39.18], [-1.44, 0.14, 39.37], [-8.71, 2.74, 37.92], [-0.25, 1.04, 37.82], [-2.61, 4.44, 37.81], [-2.63, 1.85, 36.4], [-0.24, 3.63, 36.41], [-8.71, 0.14, 36.37], [-1.43, 2.74, 34.89], [-2.66, 4.45, 34.88], [-0.2, 1.04, 34.89], [-0.21, 3.64, 33.42], [-2.65, 1.85, 33.41], [-1.43, 0.15, 33.42], [-8.71, 2.75, 31.98], [-0.26, 1.04, 31.87], [-2.63, 4.46, 31.9], [-2.6, 1.84, 30.53], [-0.25, 3.62, 30.52], [-8.69, 0.14, 30.4], [-1.43, 2.73, 29.03], [-2.41, 4.51, 29.11], [-0.32, 1.01, 29.07], [-5.31, 3.61, 39.18], [-7.26, 1.86, 39.18], [-6.28, 0.14, 39.37], [-3.86, 2.74, 37.92], [-5.09, 1.04, 37.82], [-7.46, 4.44, 37.81], [-7.48, 1.85, 36.4], [-5.08, 3.63, 36.41], [-3.86, 0.14, 36.37], [-6.28, 2.74, 34.89], [-7.51, 4.45, 34.88], [-5.05, 1.04, 34.89], [-5.06, 3.62, 33.4], [-7.49, 1.84, 33.42], [-6.28, 0.13, 33.42], [-3.88, 2.74, 31.94], [-5.07, 1.01, 31.91], [-7.44, 4.45, 31.87], [-7.45, 1.86, 30.56], [-5.06, 3.56, 30.4], [-3.87, 0.13, 30.36], [-6.39, 2.64, 28.93], [-7.3, 4.5, 29.07], [-5.28, 0.85, 29.02]], "relaxed_positions_A": [[-4.86, 5.03, 7.03], [-4.85, 3.22, 6.71], [-3.23, 2.61, 7.51], [-3.24, 0.64, 7.64], [-3.23, 5.19, 9.54], [-3.23, 3.23, 9.47], [-4.85, 2.62, 10.38], [-4.85, 0.64, 10.42], [-4.85, 0.0, 12.27], [-4.85, 3.23, 12.27], [-3.23, 2.6, 13.2], [-3.23, 0.63, 13.2], [-3.23, 0.0, 15.07], [-3.23, 3.23, 15.07], [-4.85, 2.6, 16.0], [-4.85, 0.63, 16.0], [-4.85, 0.0, 17.87], [-4.85, 3.23, 17.87], [-3.23, 2.6, 18.8], [-3.23, 0.63, 18.8], [-3.23, 0.0, 20.67], [-3.23, 3.23, 20.67], [-4.85, 2.6, 21.6], [-4.85, 0.63, 21.6], [-4.87, 0.05, 23.49], [-4.84, 3.28, 23.43], [-6.43, 2.65, 24.41], [-6.49, 0.67, 24.47], [-3.23, 0.13, 26.26], [-3.18, 3.35, 26.18], [-4.77, 3.16, 27.46], [-4.76, 1.1, 27.01], [-1.62, 5.03, 7.03], [-1.62, 3.22, 6.71], [-0.0, 2.61, 7.51], [-0.01, 0.64, 7.64], [-0.0, 5.19, 9.54], [-0.0, 3.23, 9.47], [-1.62, 2.62, 10.38], [-1.62, 0.64, 10.42], [-1.62, 0.0, 12.27], [-1.62, 3.23, 12.27], [0.0, 2.6, 13.2], [0.0, 0.63, 13.2], [0.0, 0.0, 15.07], [0.0, 3.23, 15.07], [-1.62, 2.6, 16.0], [-1.62, 0.63, 16.0], [-1.62, 0.0, 17.87], [-1.62, 3.23, 17.87], [0.0, 2.6, 18.8], [0.0, 0.63, 18.8], [0.0, 0.0, 20.67], [0.0, 3.23, 20.67], [-1.62, 2.6, 21.6], [-1.62, 0.63, 21.6], [-1.62, 5.18, 23.45], [-1.58, 3.21, 23.47], [-3.25, 2.64, 24.36], [-3.21, 0.67, 24.38], [-9.67, 4.99, 26.19], [-9.56, 3.04, 26.23], [-1.61, 2.62, 27.03], [-1.56, 0.36, 27.38], [-8.09, 5.03, 7.03], [-8.08, 3.22, 6.71], [-6.47, 2.61, 7.51], [-6.47, 0.64, 7.64], [-6.47, 5.19, 9.54], [-6.47, 3.23, 9.47], [-8.08, 2.62, 10.38], [-8.08, 0.64, 10.42], [-8.08, 0.0, 12.27], [-8.08, 3.23, 12.27], [-6.46, 2.6, 13.2], [-6.46, 0.63, 13.2], [-6.46, 0.0, 15.07], [-6.46, 3.23, 15.07], [-8.08, 2.6, 16.0], [-8.08, 0.63, 16.0], [-8.08, 0.0, 17.87], [-8.08, 3.23, 17.87], [-6.46, 2.6, 18.8], [-6.46, 0.63, 18.8], [-6.46, 0.0, 20.67], [-6.46, 3.23, 20.67], [-8.08, 2.6, 21.6], [-8.08, 0.63, 21.6], [-8.05, 5.19, 23.46], [-8.06, 3.22, 23.45], [-9.65, 2.53, 24.33], [0.0, 0.55, 24.42], [-6.4, 0.11, 26.36], [-6.42, 3.37, 26.2], [-7.92, 2.54, 27.29], [-8.45, 0.56, 27.54], [-0.49, 3.59, 39.22], [-2.44, 1.84, 39.22], [-1.46, 0.11, 39.41], [-8.73, 2.72, 37.96], [-0.27, 1.01, 37.86], [-2.64, 4.41, 37.85], [-2.66, 1.83, 36.44], [-0.26, 3.61, 36.45], [-8.73, 0.12, 36.41], [-1.46, 2.72, 34.93], [-2.69, 4.43, 34.92], [-0.23, 1.01, 34.92], [-0.25, 3.61, 33.44], [-2.67, 1.84, 33.42], [-1.46, 0.12, 33.45], [-8.73, 2.73, 31.99], [-0.27, 1.02, 31.91], [-2.66, 4.43, 31.92], [-2.69, 1.85, 30.5], [-0.28, 3.61, 30.52], [-8.71, 0.14, 30.42], [-1.43, 2.71, 29.02], [-2.46, 4.5, 29.11], [-0.28, 1.03, 29.01], [-5.34, 3.59, 39.22], [-7.28, 1.84, 39.22], [-6.31, 0.11, 39.41], [-3.89, 2.72, 37.96], [-5.12, 1.01, 37.86], [-7.49, 4.41, 37.85], [-7.51, 1.83, 36.44], [-5.11, 3.61, 36.45], [-3.89, 0.12, 36.41], [-6.31, 2.72, 34.93], [-7.54, 4.43, 34.92], [-5.08, 1.01, 34.92], [-5.1, 3.6, 33.45], [-7.53, 1.82, 33.45], [-6.31, 0.11, 33.45], [-3.92, 2.73, 31.97], [-5.11, 0.99, 31.91], [-7.51, 4.44, 31.9], [-7.45, 1.85, 30.59], [-4.99, 3.5, 30.31], [-3.92, 0.12, 30.36], [-6.48, 2.64, 28.93], [-7.34, 4.49, 29.06], [-5.28, 0.84, 28.95]], "largest_force_eV_per_A": 0.096}, "notes_on_the_results": {"warnings": ["The Fermi level has reached r²SCAN's own conduction band, whose carriers hold it back, so the barriers are less sure. The edges are read just behind the relaxed atoms.", "A negative barrier's size isn't reliable, since the edges were corrected after the charge had settled, and the k-mesh misses the band's extremum. It means that there is little or no barrier, and that the other is about the gap."]}, "run_times": ["structure search with the learned potential PET-MAD and D3 (144 atoms): 243 s on 16 vCPUs (AMD EPYC).", "r²SCAN+rVV10 potentials and edges of a bulk crystal in our DFT code (4 atoms): 4 s on 16 vCPUs (AMD EPYC).", "HSE06 band edges of a bulk crystal in our DFT code (4 atoms): 13 s on 16 vCPUs (Intel Xeon).", "r²SCAN+rVV10 relaxation of a slab in our DFT code, 5 runs (48 to 144 atoms): 42 to 616 s each on 16 vCPUs (AMD EPYC).", "r²SCAN+rVV10 single point of a slab in our DFT code, 5 runs (48 to 144 atoms): 71 to 654 s each on 16 vCPUs (Intel Xeon)."]}